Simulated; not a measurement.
{"formula": "Hg2TaF6", "space_group": "Cmmm", "property": "orbital make-up of the electronic states", "method": {"name": "r²SCAN+rVV10, with Löwdin's projections of the states", "program": "our DFT code", "known_error": "In our tests on 61 crystals, our DFT code and VASP agreed within 0.05 eV on a centre and 1 point on a share nine times in ten, but another choice of orbitals often changes a share by 10 to 60% of itself, and typically moves a centre by 0.1 eV, or by 0.3 for an early metal's d and 0.7 for a metal's p."}, "notes": ["Our DFT code projects the states on free atoms' orbitals, made orthogonal by Löwdin's method, and our own script averages over energy, so counts and shares are approximate.", "A shell's centre is the mean energy of the middle 80% of its filled states, over all its element's atoms, and its marks are the means around their 10% and 90% points. Its count includes its share of the bonds, so a formally empty shell has one too.", "What a shell has below the lowest energy that is counted, as in the 2s bands of N, O and F, is left out, so its count can be short.", "Energies are from the Fermi level, and states are counted down to −12 eV, or −17 for Hg 5d. A shell may have gaps between its marks, so its centre is a mean and needn't be a level. Weight in a distant band can pull a mark far out, and the centre too.", "Densities of states are of both spins, and are converged to about 5%, except beside narrow peaks and in dips. Those at the Fermi level are averaged over about 0.1 eV, so beside a steep edge they take in its tail.", "These states are calculated without spin–orbit coupling, which would split Hg 5d and Ta 5d."], "caution": "Some of these results are doubtful; see the notes after them.", "values": {"filled_shells": {"Hg 5d": {"electrons_per_atom": 10.0, "centre_eV": -5.87, "lower_mark_eV": -7.1, "upper_mark_eV": -4.9}, "Ta 5d": {"electrons_per_atom": 2.0, "centre_eV": -6.69, "lower_mark_eV": -7.3, "upper_mark_eV": -5.7}, "F 2p": {"electrons_per_atom": 5.5, "centre_eV": -5.2, "lower_mark_eV": -7.0, "upper_mark_eV": -4.1}}, "states_at_the_fermi_level_per_eV_per_atom": 0.045, "mean_states_per_eV_per_atom_in_ranges_from_the_fermi_level": {"−1.5 to 0 eV": 0.059, "−0.3 to 0 eV": 0.046, "0 to 0.3 eV": 0.045, "0 to 1.5 eV": 0.042}, "shares_at_the_fermi_level_percent": {"F 2p": 5, "Hg 5d": 2, "Ta 5d": 1, "the rest": 92}, "states_at_the_fermi_level_per_eV_per_atom_of_its_element": {"Hg 5d": 0.005, "Ta 5d": 0.005, "F 2p": 0.003}}, "structure": {"cell": {"a": 5.319, "b": 9.477, "c": 5.855}, "sites": [["Hg", "4i", 0, 0.2198, 0], ["Ta", "2c", 0.5, 0, 0.5], ["F", "4j", 0, 0.2992, 0.5], ["F", "8o", 0.2505, 0, 0.2659]], "relaxed_in": "r²SCAN+rVV10", "starting_structure": "a guess, made by putting other elements into another crystal's structure, and relaxing or resizing it with learned potentials"}, "ground_state": {"method": "r²SCAN+rVV10", "program": "our DFT code", "energy_above_hull_meV_per_atom": 0, "magnetic_order": "none"}, "notes_on_the_results": {"notes": ["Within 1.5 eV of the Fermi level the density of states, per eV and atom and averaged over about 0.1 eV, is highest (0.10) at the lower end of that range. Within 1.5 eV of the Fermi level it is lowest (0.039) at the upper end of that range.", "The rest of the states lies in shells that aren't named, such as most elements' outer s, or in no orbital, as between the atoms. At the Fermi level it is so large that the named shells are a poor description. Most metals' empty p shells aren't projected on, so their neighbours' counts and shares take in part of that weight.", "The remaining notes are on the crystal's structure and ground state.", "Learned potentials relaxed some other structures of this formula and put them higher, and DFT didn't calculate them, so one may still be lower."]}, "run_times": {"this_property": ["Our DFT code, r²SCAN+rVV10 single point with density of states (9 atoms, 384 k-points, 2,156-point k-mesh for the density of states): 27 s on 16 vCPUs (Intel Xeon)."]}}